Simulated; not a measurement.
{"film": "RuAl", "about": "The clean faces of a conductor for atomic layer deposition.", "method": "Plane-wave PAW DFT, with no Hubbard U or spin–orbit coupling. rev-vdW-DF2 made the structures, and the other functionals are single points on those. Each energy had a search for lower electronic states, and is extrapolated to no smearing. optB88-vdW is close kin to rev-vdW-DF2, so their agreement shows little, and RPBE has no dispersion, which leaves layered and molecular crystals strained or unbound. Each slab is at least 12 Å thick, with the same ending on both sides and its middle held, and was shaken and relaxed in the face's smallest cell, so no larger reconstruction was searched. optB88-vdW and RPBE have spin on a slab only where rev-vdW-DF2 found a moment. Only up to nine faces with the smallest cells were tried, and none whose two sides can't be alike. Surface energies are at the middle of the range of chemical potentials, whose limits are where the film lies beside its neighbours among the solids that were calculated, by each functional's static energies. The indices are those of a cell with sides of 2.993, 2.993 and 2.993 Å.", "lab_check": "These surface energies and work functions haven't been checked against measurements.", "crystal_in_rev-vdW-DF2": {"space_group": "Pm-3m (221)", "cell_of_the_indices": {"a_Å": 2.993, "b_Å": 2.993, "c_Å": 2.993, "alpha": 90.0, "beta": 90.0, "gamma": 90.0}}, "Al-poor_and_rich_neighbours": {"rev-vdW-DF2": ["Ru", "Ru2Al3"], "r²SCAN+rVV10": ["Ru", "Ru2Al3"], "optB88-vdW": ["Ru", "Ru2Al3"], "RPBE": ["Ru", "Ru2Al3"]}, "faces": [{"face": "(100), ending 1", "outer_planes_as_cut_with_their_depths_in_Å": "Al 0.0; Ru 1.5; Al 3.0; Ru 4.5", "cell_in_Å²": 9.0, "surface_energy_in_J/m²": {"rev-vdW-DF2": 1.74, "r²SCAN+rVV10": 1.89, "optB88-vdW": 1.65, "RPBE": 1.55}, "rev-vdW-DF2_at_the_Al-poor_and_rich_limits": [1.93, 1.56], "work_function_in_eV": {"rev-vdW-DF2": 3.35, "r²SCAN+rVV10": 3.23, "optB88-vdW": 3.36, "RPBE": 3.09}, "largest_move_in_rev-vdW-DF2_in_Å": 0.19}, {"face": "(210), ending 1", "outer_planes_as_cut_with_their_depths_in_Å": "Al 0.0; Ru 0.7; Al 1.3; Ru 2.0", "cell_in_Å²": 20.0, "surface_energy_in_J/m²": {"rev-vdW-DF2": 2.3, "r²SCAN+rVV10": 2.55, "optB88-vdW": 2.16, "RPBE": 1.97}, "rev-vdW-DF2_at_the_Al-poor_and_rich_limits": [2.38, 2.22], "work_function_in_eV": {"rev-vdW-DF2": 4.48, "r²SCAN+rVV10": 4.37, "optB88-vdW": 4.48, "RPBE": 4.17}, "largest_move_in_rev-vdW-DF2_in_Å": 0.24}, {"face": "(110)", "outer_planes_as_cut_with_their_depths_in_Å": "AlRu 0.0; AlRu 2.1; AlRu 4.2; AlRu 6.3", "cell_in_Å²": 12.7, "surface_energy_in_J/m²": {"rev-vdW-DF2": 2.47, "r²SCAN+rVV10": 2.73, "optB88-vdW": 2.33, "RPBE": 2.04}, "work_function_in_eV": {"rev-vdW-DF2": 4.92, "r²SCAN+rVV10": 4.83, "optB88-vdW": 4.93, "RPBE": 4.58}, "largest_move_in_rev-vdW-DF2_in_Å": 0.03, "magnetic_in": ["r²SCAN+rVV10"]}, {"face": "(111), ending 1", "outer_planes_as_cut_with_their_depths_in_Å": "Al 0.0; Ru 0.9; Al 1.7; Ru 2.6", "cell_in_Å²": 15.5, "surface_energy_in_J/m²": {"rev-vdW-DF2": 2.51, "r²SCAN+rVV10": 2.87, "optB88-vdW": 2.36, "RPBE": 2.23}, "rev-vdW-DF2_at_the_Al-poor_and_rich_limits": [2.62, 2.41], "work_function_in_eV": {"rev-vdW-DF2": 4.67, "r²SCAN+rVV10": 4.63, "optB88-vdW": 4.68, "RPBE": 4.4}, "largest_move_in_rev-vdW-DF2_in_Å": 0.12}, {"face": "(211)", "outer_planes_as_cut_with_their_depths_in_Å": "AlRu 0.0; AlRu 1.2; AlRu 2.4; AlRu 3.7", "cell_in_Å²": 21.9, "surface_energy_in_J/m²": {"rev-vdW-DF2": 2.77, "r²SCAN+rVV10": 3.04, "optB88-vdW": 2.61, "RPBE": 2.35}, "work_function_in_eV": {"rev-vdW-DF2": 4.75, "r²SCAN+rVV10": 4.62, "optB88-vdW": 4.76, "RPBE": 4.4}, "largest_move_in_rev-vdW-DF2_in_Å": 0.14, "magnetic_in": ["r²SCAN+rVV10"]}, {"face": "(210), ending 2", "outer_planes_as_cut_with_their_depths_in_Å": "Ru 0.0; Al 0.7; Ru 1.3; Al 2.0", "cell_in_Å²": 20.0, "surface_energy_in_J/m²": {"rev-vdW-DF2": 3.21, "r²SCAN+rVV10": 3.41, "optB88-vdW": 3.04, "RPBE": 2.69}, "rev-vdW-DF2_at_the_Al-poor_and_rich_limits": [3.13, 3.3], "work_function_in_eV": {"rev-vdW-DF2": 4.68, "r²SCAN+rVV10": 4.44, "optB88-vdW": 4.69, "RPBE": 4.28}, "largest_move_in_rev-vdW-DF2_in_Å": 0.22, "magnetic_in": ["r²SCAN+rVV10"]}, {"face": "(111), ending 2", "outer_planes_as_cut_with_their_depths_in_Å": "Ru 0.0; Al 0.9; Ru 1.7; Al 2.6", "cell_in_Å²": 15.5, "surface_energy_in_J/m²": {"rev-vdW-DF2": 3.55, "r²SCAN+rVV10": 3.65, "optB88-vdW": 3.36, "RPBE": 3.01}, "rev-vdW-DF2_at_the_Al-poor_and_rich_limits": [3.45, 3.66], "work_function_in_eV": {"rev-vdW-DF2": 4.81, "r²SCAN+rVV10": 4.52, "optB88-vdW": 4.83, "RPBE": 4.35}, "largest_move_in_rev-vdW-DF2_in_Å": 0.19, "largest_moment_in_rev-vdW-DF2_in_μB": 0.76, "magnetic_in": ["rev-vdW-DF2", "r²SCAN+rVV10", "optB88-vdW", "RPBE"]}, {"face": "(100), ending 2", "outer_planes_as_cut_with_their_depths_in_Å": "Ru 0.0; Al 1.5; Ru 3.0; Al 4.5", "cell_in_Å²": 9.0, "surface_energy_in_J/m²": {"rev-vdW-DF2": 3.98, "r²SCAN+rVV10": 4.23, "optB88-vdW": 3.78, "RPBE": 3.37}, "rev-vdW-DF2_at_the_Al-poor_and_rich_limits": [3.79, 4.17], "work_function_in_eV": {"rev-vdW-DF2": 4.6, "r²SCAN+rVV10": 4.27, "optB88-vdW": 4.6, "RPBE": 4.08}, "largest_move_in_rev-vdW-DF2_in_Å": 0.12, "magnetic_in": ["r²SCAN+rVV10"]}], "lowest": {"rev-vdW-DF2": "(100), ending 1", "r²SCAN+rVV10": "(100), ending 1", "optB88-vdW": "(100), ending 1", "RPBE": "(100), ending 1"}, "lowest_slab_in_rev-vdW-DF2": {"cell": {"a_Å": 2.993, "b_Å": 2.993, "c_Å": 28.0, "alpha": 90.0, "beta": 90.0, "gamma": 90.0}, "fractional_positions": "Al 0.9999 0.9999 0.2211; Ru 0.4999 0.4999 0.2656; Al 0.0000 0.9999 0.3218; Ru 0.5000 0.4999 0.3747; Al 0.0000 0.0000 0.4279; Ru 0.5000 0.5000 0.4815; Al 0.0000 0.0000 0.5351; Ru 0.5000 0.4999 0.5883; Al 0.0000 0.9999 0.6412; Ru 0.5000 0.4999 0.6974; Al 0.0000 0.9999 0.7419"}, "run_times": ["rev-vdW-DF2 relaxation of a slab, 8 runs (11 to 22 atoms): 14 to 29 s each on 16 vCPUs (AMD EPYC).", "rev-vdW-DF2 single point, with a search for lower electronic states, 8 runs (11 to 22 atoms): 24 to 95 s each on 16 vCPUs (AMD EPYC).", "r²SCAN+rVV10 single point, with a search for lower electronic states, 8 runs (11 to 22 atoms): 50 to 217 s each on 16 vCPUs (AMD EPYC).", "optB88-vdW single point, with a search for lower electronic states, 8 runs (11 to 22 atoms): 7 to 31 s each on 16 vCPUs (AMD EPYC).", "RPBE single point, with a search for lower electronic states, 8 runs (11 to 22 atoms): 6 to 36 s each on 16 vCPUs (AMD EPYC)."]}